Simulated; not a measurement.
{"reaction": "Co(tmeda)Cl2 + OH → Co(CH3N(CH2)CH2CH2N(CH3)CH3)Cl2 + H2O", "what": "Abstraction in the gas: OH takes H from C.", "abbreviations": {"tmeda": "tetramethylethylenediamine, C6H16N2"}, "about": "One reaction of two uncharged molecules in the gas. The first is a precursor for atomic layer or chemical vapour deposition, a fragment of one or the product of its earlier exchanges, and the other a co-reactant, etchant, by-product or radical that it may meet. Such reactions run where doses overlap, and are only analogues of those on a surface. The reaction was listed by rule, so the same pair may react faster in another way, and its molecules may never have been made. Each is taken as a monomer, though some, such as BH3 and many of Al's, dimerise. Formulas show which atoms are joined, and no multiple bonds.", "method": {"program": "PySCF 2.15.1, in Gaussian basis sets with density fitting. Elements beyond Kr have scalar-relativistic core potentials, and lighter ones no relativity.", "search": "The learned potential OrbMol-v2 searched each molecule's shapes, conformers and spins. It sought the path from random guesses with the bonds half made, and by drawing the free molecules together, and followed each saddle down on both sides. Isomers of one complex are taken to interconvert freely.", "structures": "The lowest few forms of each molecule and the lowest path's saddles were relaxed in ωB97X-D3(BJ), in def2-TZVP with def2-SVP on C and H. So were that path's intermediates, and the reactants' complex and the deepest one where the potential binds them by over 34 kJ/mol, in one whole spin. That functional also gave the harmonic vibrations (by finite differences), the dipoles, the Mayer bond orders and the Hirshfeld charges, whose free atoms are spherical, spin-restricted Hartree–Fock ones.", "energies": "Single points on those structures in def2-TZVPD, with no counterpoise correction. ωB97M-V is the main method, and each molecule has the spin that is lowest in it. Open shells are unrestricted, and so is a singlet saddle, pair's complex or molecule with a partly filled d shell, where ωB97X-D3(BJ) finds that lower. Those states were tested for stability only in that functional, from which the others start. The d⁰ molecules of Cr, Ru and Os were tested too, unless a doubt says otherwise, but are taken as open shells only where all four functionals prefer that by 8 kJ/mol or more, since exact exchange favours it. Other singlet molecules are restricted and untested. r²SCAN has no exact exchange, and usually puts barriers too low. Spin–orbit coupling is left out, but for the levels of free O, OH and halogen atoms, which are from separate first-order PBE0 runs in our DFT code.", "thermal_terms": "Ideal gases at 1 bar, of rigid rotors with unscaled harmonic vibrations, each in one conformer. The entropy of modes under about 100 cm⁻¹ is damped by Grimme's formula. All the methods share these terms.", "rates": "Transition-state theory from the free reactants over each saddle, with Eckart's tunnelling. That is in series with their meeting, as hard spheres 5 Å across, and with the products' parting, by detailed balance with such a meeting (or for a single product, with its falling apart at kT/h). They're forward rates, in the limit of high pressure, with any complex in a steady state. An error of 10 kJ/mol changes one eightfold at 300 °C. The shared entropies' error can be tenfold too, and isn't in the spread."}, "known_errors": ["Against measurements on small molecules, ωB97M-V missed three of our five marks. Its reaction enthalpies are off by 7 kJ/mol on average (8%) in 27 cases with no transition metal, which passed, and by 20 (24%) in 14 with one, which missed. Its 16 rates of abstraction are off threefold on average, which passed. Its 12 other rates are off twentyfold, and their changes between like cases by 106%, which missed. The worst are its only two of transition metals: Ti(NMe2)4 with NH3 is ten million times too slow, for no known reason, and Fe(CO)4 with H2, which changes spin, 20,000 times too fast. Its 20 activation energies are off by 7 kJ/mol (42%), which missed. In that order CCSD(T), which lacks that Ti case, is off by 6%, 16%, elevenfold, eightfold and 21%. Four more cases have no calculated rate. Nearly all the rates are of silanes and germanes, and none is of Mo, W, Ru, Rh or Ir, nor of an exchange between centres, a silylation, an addition to an oxo or a transfer of O.", "In 47 random cases with a rate, most of them small, a separate search from other random starts gave one over ten times higher in 1 (2%), by 300,000 times, and over ten times lower in 2.", "DFT refines only the potential's lowest saddle for a stage, unless that fails. "], "molecules": {"Co(tmeda)Cl2": {"spin": "quartet", "reacting_bonds": ["C–H 1.10 Å, order 0.95"], "charges_e": ["Co +0.26", "C -0.06"], "dipole_D": 8.75, "symmetry_number": 2}, "OH": {"spin": "doublet", "dipole_D": 1.75, "symmetry_number": 1}, "Co(CH3N(CH2)CH2CH2N(CH3)CH3)Cl2": {"spin": "triplet", "charges_e": ["Co +0.19"], "dipole_D": 9.77, "symmetry_number": 1}, "H2O": {"spin": "singlet", "reacting_bonds": ["O–H 0.96 Å, order 1.00"], "dipole_D": 2.05, "symmetry_number": 2}}, "reaction_enthalpy_at_298_K_kJ_mol": {"ωB97M-V": -124.8, "PW6B95-D3(BJ)": -137.5, "PBE0-D3(BJ)": -130.3, "r²SCAN-D4": -166.6, "range": "41.8 kJ/mol, 30% of their mean size", "signs": "agree"}, "of_which_zero_point_kJ_mol": 1.3, "reaction_entropy_at_298_K_J_mol_K": -1.2, "ωB97M-V_reaction_free_energy_at_1_bar_kJ_mol": {"100 °C": -124.5, "200 °C": -124.5, "300 °C": -124.6, "400 °C": -124.7}, "paths": [{"whole_spin": "triplet", "tries": 336, "path": "The lowest found. A lower one may exist.", "stages": [{"saddle_between": "the reactants' complex and the products' complex, by descents on the potential, whose saddle is like this one", "imaginary_mode_cm-1": "795i", "enthalpy_over_the_free_reactants_at_298_K_kJ_mol": {"ωB97M-V": -30.3, "PW6B95-D3(BJ)": -56.3, "PBE0-D3(BJ)": -56.2, "r²SCAN-D4": -106.1, "range": "75.8 kJ/mol, 122% of their mean size", "signs": "agree"}, "of_which_zero_point_kJ_mol": 1.8, "entropy_at_298_K_J_mol_K": -157.1, "parting": ["C–H 1.18 Å, order 0.76"], "forming": ["O–H 1.51 Å, order 0.21"], "other_bonds_between_the_two": ["Co–O 1.88 Å, order 0.65"], "charge_on_the_first_reactants_atoms_e": 0.12, "spin_on_them": 2.2, "structure_Å": "Co 0.00 0.00 0.00; C 2.94 0.45 1.53; H 2.03 -0.18 1.93; H 3.70 -0.25 1.15; H 3.32 1.04 2.38; N 2.39 1.26 0.50; C 1.92 2.57 0.93; H 2.78 3.20 1.21; H 1.26 2.45 1.80; H 1.33 3.04 0.14; C 2.97 1.20 -0.84; H 3.58 2.10 -1.01; H 3.65 0.34 -0.88; C 1.92 1.10 -1.94; H 2.44 1.09 -2.92; H 1.26 1.98 -1.91; N 1.05 -0.08 -1.81; C 1.80 -1.35 -1.87; H 2.40 -1.40 -2.79; H 1.08 -2.17 -1.84; H 2.46 -1.45 -1.00; C 0.05 -0.05 -2.89; H -0.64 -0.90 -2.76; H 0.54 -0.11 -3.88; H -0.53 0.88 -2.82; Cl -1.22 -1.86 -0.24; Cl -1.04 1.97 -0.28; O 0.56 -0.47 1.74; H 0.19 -1.34 1.98"}], "lowest_complexes_found": [{"what": "the products' complex", "enthalpy_over_the_free_reactants_at_298_K_kJ_mol": {"ωB97M-V": -174.7, "PW6B95-D3(BJ)": -187.1, "PBE0-D3(BJ)": -176.0, "r²SCAN-D4": -215.2, "range": "40.5 kJ/mol, 22% of their mean size", "signs": "agree"}, "entropy_at_298_K_J_mol_K": -148.9, "parting": ["C–H 3.28 Å, order 0.00"], "forming": ["O–H 0.97 Å, order 0.94"], "other_bonds_between_the_two": ["Co–O 2.43 Å, order 0.25"], "charge_on_the_first_reactants_atoms_e": 0.12, "spin_on_them": 1.97}, {"what": "the reactants' complex", "enthalpy_over_the_free_reactants_at_298_K_kJ_mol": {"ωB97M-V": -115.0, "PW6B95-D3(BJ)": -130.4, "PBE0-D3(BJ)": -120.5, "r²SCAN-D4": -182.1, "range": "67.1 kJ/mol, 49% of their mean size", "signs": "agree"}, "entropy_at_298_K_J_mol_K": -177.5, "parting": ["C–H 1.09 Å, order 0.94"], "forming": ["O–H 2.41 Å, order 0.00"], "other_bonds_between_the_two": ["Co–O 1.77 Å, order 1.09"], "charge_on_the_first_reactants_atoms_e": 0.2, "spin_on_them": 1.89}]}], "rates": {"°C": [100, 200, 300, 400], "log10_rate_constant_cm3_per_molecule_and_s": {"ωB97M-V": [-10.4, -11.1, -11.5, -11.8], "PW6B95-D3(BJ)": [-9.3, -9.2, -9.5, -9.9], "PBE0-D3(BJ)": [-9.3, -9.3, -9.5, -9.9], "r²SCAN-D4": [-9.3, -9.2, -9.2, -9.1], "range": [1.1, 1.9, 2.3, 2.7]}, "ωB97M-V_log10_chance_per_collision": [-1.2, -1.9, -2.4, -2.7], "ωB97M-V_limited_at_300_°C_by": "a saddle", "ωB97M-V_tunnelling_factor_at_the_highest_saddle": [1.0, 1.0, 1.0, 1.0]}, "doubts": ["Some of these results are doubtful; see the notes after them."], "notes_on_the_results": {"doubts": ["Co(CH3N(CH2)CH2CH2N(CH3)CH3)Cl2 mixes spins (⟨S²⟩ is 2.30 in ωB97M-V, for 2), so one determinant describes it poorly, and nothing was projected out.", "The triplet saddle mixes spins (⟨S²⟩ is 2.75 in ωB97M-V, for 2), so one determinant describes it poorly, and nothing was projected out.", "A complex mixes spins (⟨S²⟩ is 2.29 in ωB97M-V, for 2), so one determinant describes it poorly, and nothing was projected out.", "Only one of the two searches found the lowest saddle, and it found no other near it. So this pair's saddles are easily missed, and a far lower one may exist.", "Its highest saddle lies below the free reactants in electronic energy, where transition-state theory overstates the rate. No barrier was sought on the way into the complex before it."]}, "run_times": ["search over shapes, conformers and spins, with the learned potential OrbMol-v2, 2 runs (26 to 27 atoms): 89 to 238 s each on 16 vCPUs (AMD EPYC).", "ωB97X-D3(BJ) relaxations and vibrations, and single points in four functionals, in PySCF, 2 runs (26 to 27 atoms): 9,839 to 10,588 s each on 16 vCPUs (AMD EPYC).", "search over shapes, conformers and spins, with the learned potential OrbMol-v2, 2 runs (2 to 3 atoms): 9 to 13 s each on 4 vCPUs (Intel Xeon).", "ωB97X-D3(BJ) relaxations and vibrations, and single points in four functionals, in PySCF, 2 runs (2 to 3 atoms): 7 to 18 s each on 4 vCPUs (AMD EPYC).", "search for a reaction's path, with the learned potential OrbMol-v2, 2 runs (29 atoms): 802 to 3,761 s each on 16 vCPUs (AMD EPYC, Intel Xeon).", "ωB97X-D3(BJ) saddle search and vibrations, and single points in four functionals, in PySCF (29 atoms): 16,454 s on 16 vCPUs (AMD EPYC).", "ωB97X-D3(BJ) relaxation of a complex, its vibrations, and single points in four functionals, in PySCF, 2 runs (29 atoms): 9,615 to 11,505 s each on 16 vCPUs (AMD EPYC)."]}